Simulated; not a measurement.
{"formula": "IrAgB", "space_group": "Fdd2", "property": "plasma frequency and Fermi velocity", "method": {"name": "r²SCAN", "program": "The DFT code and BoltzTraP2 26.3.1", "known_error": "In our tests on 28 metals, its plasma frequencies missed the measured ones by 13% in the median and were mostly too high, most of all in the magnets Fe and FeSn, at 1.7 and 2.6 times the measured."}, "notes": ["BoltzTraP2 interpolated the bands from 1632 irreducible k-points. The sums over the Fermi surface are at 300 K, without spin–orbit coupling. The plasma frequency is Drude's, unscreened. All electrons are taken to have one mean free path λ, which isn't calculated. Correlations that make electrons heavier are left out."], "values": {"plasma_frequency_eV": 3.03, "rms_fermi_velocity_1e5_m_per_s": 5.3, "resistivity_times_mean_free_path_1e-16_ohm_m2": 30.6, "lowest_plasma_frequency_eV": 2.44, "highest_plasma_frequency_eV": 3.49, "resistivity_times_mean_free_path_along_best_axis_1e-16_ohm_m2": 24.0, "resistivity_times_mean_free_path_along_worst_axis_1e-16_ohm_m2": 48.5}, "structure": {"cell": {"a": 9.22, "b": 10.322, "c": 6.638}, "sites": [["Ir", "16b", 0.0035, 0.1352, 0], ["Ag", "16b", 0.1024, 0.1137, 0.6073], ["B", "16b", 0.0744, 0.2455, 0.2559]], "relaxed_in": "r²SCAN", "starting_structure": "a guess, made by putting other elements into another crystal's structure, and relaxing or resizing it with learned potentials"}, "ground_state": {"method": "r²SCAN", "program": "dft", "energy_above_hull_meV_per_atom": 39, "magnetic_order": "none"}, "notes_on_the_results": {"notes": ["The plasma frequency is 3.49 eV along c, 3.06 along b and 2.44 along a, with a root mean square of 3.03. On their own k-mesh, these sums have 0.16 states per eV and atom at the Fermi level.", "The resistivity times λ is 24.0 × 10⁻¹⁶ Ω m² along c, 27.8 along b and 48.5 along a, with a harmonic mean of 30.6."]}, "run_times": {"this_property": ["r²SCAN single point with band energies, 8 runs (12 atoms, 288 k-points): from 8 s (bands at 95 k-points) to 55 s (bands at 816 k-points) on 16 vCPUs, summing to 3.7 min.", "BoltzTraP2, band interpolation and Boltzmann transport, 4 runs (12 atoms, 5 bands): from 8 s (95 irreducible k-points) to 24 s (1,632 irreducible k-points) on 4 vCPUs (AMD EPYC), summing to 48 s.", "Together these used 62 vCPU-minutes."]}}